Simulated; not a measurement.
{"film": "amorphous In–Ga–Zn oxide (In:Ga:Zn = 5:1:6)", "defect": "an oxygen vacancy", "series": "Oxygen vacancies in amorphous In–Ga–Zn oxide (In:Ga:Zn = 5:1:6), from site to site", "method": "Plane-wave PAW DFT in our DFT code, at the one k-point (¼, ¼, ¼) and at the film's own fixed lattice. r²SCAN found the structures, with the middle of a smooth cutoff at 330 eV in the searches and then at 540 eV. HSE06, DD-PBE0 and HISS are single points at those structures, at 510 eV. DD-PBE0 has 1/ε∞ = 0.256 of exact exchange, by the film's calculated ε∞, and HISS is a double range-separated hybrid. An even number of electrons was relaxed without spin, and then tested for a lower magnetic state in r²SCAN, but in the hybrids only at saddles with a narrow gap. \"HSE06, relaxed\" is no single point, but has each structure converged again in HSE06. At each charge DFT relaxed starting structures about the site, and for a full shell that stayed there a learned potential proposed more. The lowest form at the site was taken, which needn't be the lowest in the cell. Where hops were searched, it then settled, step by step, into any lower minimum that it reaches with its electrons kept, either over less than 0.2 eV or, if that minimum is no hop away, by a way no higher than its lowest hop. Values are for the settled form unless they say otherwise. A vacancy lies at that O site of the perfect film which is left over when all O are matched to those by the least movement, so it can move while trapped electrons stay on some of the same metals. An ionised one often settles at another site, and its main level then includes that move. Annealing, which wasn't done, would let an ionised one find lower sites and the glass close up further about it, and so raise its levels. A hop moves an O or H by over 1.5 Å to another site, or changes what an H is bonded to. It keeps any trapped electrons at every minimum and saddle on its way, and in r²SCAN has a barrier back of at least 0.15 eV. Its barrier is r²SCAN's highest saddle over the start, with no zero-point energy or correction for images. Where it has several, those within 0.1 eV of that one were tested too, and some lower ones, as where its prefactor is large. Its rate adds the waiting time over any of them that lengthens the wait by a quarter or more in some method. An untested one may still be the slowest. A rate is along that one way, and counts no time in any minimum but the start. A hop's end may fall further. A single hop may be undone, so these aren't the activation energies of diffusion. Climbing-image nudged elastic bands (NEBs) ran towards the likeliest neighbouring minima. A saddle was sought at each hump, and any that converged was relaxed down both sides, until saddles, or NEBs with no hump, joined the two ends, or a few rounds had run. The lowest hops found are given, with each sort of end in turn. Rates are from harmonic transition-state theory with quantum modes and no thermal expansion, times Skodje and Truhlar's tunnelling factor for a parabolic barrier. A prefactor is one saddle's rate divided by exp(−barrier/kT), so it includes the zero-point energy, which the barrier leaves out. Every method's rate has r²SCAN's prefactor, in which any other mode within 15 cm⁻¹ of zero counts as 15. The modes are the whole cell's, at the lower cutoff. Structures and charges are r²SCAN's. In, Ga and Zn count as bonded to O within 2.65, 2.35 and 2.5 Å, and to H within 2.45, 2.2 and 2.25. A bond to O is broken or made if it passes that by 0.15 Å on both sides. Coordinates are in Å from the O, the vacant site, the H or the middle of two H.", "film's_making": "The film is modelled by 7 cubic, periodic and stoichiometric cells of 162 atoms, with no surface and no hydrogen of their own. A learned potential cooled each from a melt, at 10 K/ps from 1,900 to 700 K, at no pressure. 1 more of this film's cells was dropped for beginning to crystallise. r²SCAN relaxed the cells to zero pressure, though a cube keeps a shear stress of about 1 GPa, and aged them: it put a vacancy (neutral, and +2) or a proton at each O, or a hydride beside each metal atom, relaxed, undid that and relaxed again, and kept any form that was over 0.04 eV lower with no O–O or metal–metal bond. A wider search can still find lower ones. A sputtered or ALD film isn't made so, and its structure may differ.", "known_errors": "At 34 sites r²SCAN's search was repeated with twice the effort and another seed. Of their 50 lowest barriers, 37 stayed within 0.05 eV. The rest moved by a median of 24%, and three several-fold, mostly as the defect began in another form. At the full cutoff and with opposite finite differences, 12 hops' r²SCAN prefactors moved by 0.08 of a decade (root mean square; 20%), but the harmonic approximation itself wasn't tested. Converged again in cells eight times as large, in r²SCAN at the lower cutoff, 61 barriers moved by 0.10 eV (root mean square; 12% of their mean), and most where the defect rearranges the film widely. Nine more had saddles whose filled level lay over r²SCAN's conduction edge or within 0.3 eV of it, and at least four of those ionised. Even with their electrons kept at the defect, the nine fell by 25% on average (17% in HSE06 at those structures), and two by over 75%. At the same structures, 31 r²SCAN barriers differed in VASP by 0.05 eV (root mean square; 6%). Against the RPA at the same structures, 36 barriers of defects with H were on average 12% lower in r²SCAN, and 7 to 8% in HSE06 and DD-PBE0, while HISS's scattered by 12%. For 24 of bare vacancies, the root mean square difference was 5% in HSE06 and DD-PBE0, 10% in r²SCAN and 14% in HISS. ", "lab_check": "We found no measured barrier or rate that is known to be this defect's, so these values are unchecked. Models of films' anneals and transistors' drift that were built on like calculations have missed their tests against measurements.", "cell": {"atoms": "In30 Ga6 Zn36 O90", "side_Å": 12.75, "film's_density_g/cm³": 6.14}, "site": "cell 4, site 151 (In2Ga), an O that was chosen at random, apart from its cell's others", "charges": [{"charge": "+2", "start": {"vacant_O_site_in_the_perfect_film": {"its_metals_(and_how_many_O_each_has)": "Ga at 1.84 Å (4 O), In at 2.06 Å (4 O), In at 2.16 Å (6 O)", "Bader_charge_e": -1.31, "electron's_potential_energy_over_the_mean_at_O_eV": -0.32}}, "search": "12 relaxations at neighbouring places, 35 NEBs and 30 saddles", "hops": [{"hop": "the vacancy moves", "saddles_on_the_way": 1, "film's_change": {"furthest_move": "O by 1.70 Å", "move_over_0.5_Å": "5 O, 1 Ga and 2 Zn", "bonds_broken": "1 In–O, 1 Ga–O and 3 Zn–O", "bonds_made": "1 In–O, 2 Ga–O and 3 Zn–O"}, "saddle": {"its_unstable_mode_moves_most": "O", "moving_O's_metals": "Zn at 2.11 Å (5 O), In at 2.13 Å (4 O), Zn at 2.43 Å (4 O), In at 2.51 Å (5 O)", "atoms_within_3.5_Å_of_the_moving_O_xyz": "O 0.00 0.00 0.00; Zn -0.23 -0.77 -1.95; In -0.36 1.48 1.48; Zn -2.41 -0.33 -0.04; In 0.46 -2.27 0.97; Ga 1.31 1.84 -1.31; O 0.23 -2.71 -1.01; O -2.31 0.84 1.57; O -2.13 -0.35 -1.99; O 0.66 1.03 -2.74; O 1.35 1.17 2.55; O 2.76 1.42 -0.33; Zn 2.79 0.60 1.46", "imaginary_wavenumber_cm⁻¹": 170}, "end": {"metals_about_the_emptied_site": "InZn2"}, "end_over_the_start_eV": {"r²SCAN": -0.36, "HSE06": -0.44, "DD-PBE0": -0.44, "HISS": -0.5}, "barrier_eV": {"r²SCAN": 0.67, "HSE06": 0.77, "DD-PBE0": 0.78, "HISS": 0.93, "HSE06, relaxed": 0.74}, "barrier's_range_across_methods": {"eV": 0.26, "percent_of_their_mean": 34}, "zero-point_change_eV": -0.04, "rates": {"100 °C": {"prefactor_THz": 55.0, "log10_of_the_rate_per_second": {"r²SCAN": 4.7, "HSE06": 3.4, "DD-PBE0": 3.3, "HISS": 1.2, "HSE06, relaxed": 3.7}, "range_in_decades": 3.5}, "250 °C": {"prefactor_THz": 48.0, "log10_of_the_rate_per_second": {"r²SCAN": 7.3, "HSE06": 6.3, "DD-PBE0": 6.2, "HISS": 4.7, "HSE06, relaxed": 6.5}, "range_in_decades": 2.5}, "400 °C": {"prefactor_THz": 45.0, "log10_of_the_rate_per_second": {"r²SCAN": 8.7, "HSE06": 7.9, "DD-PBE0": 7.9, "HISS": 6.7, "HSE06, relaxed": 8.1}, "range_in_decades": 2.0}}, "notes": ["At the end, relaxing in HSE06 led to another structure, with a move of 0.8 Å, so that has no value."]}, {"hop": "the vacancy moves", "saddles_on_the_way": 3, "at_the_highest": "a rearrangement on the way", "film's_change": {"furthest_move": "O by 2.11 Å", "move_over_0.5_Å": "6 O, 8 Zn, 3 In and 1 Ga", "bonds_broken": "5 In–O and 7 Zn–O", "bonds_made": "6 In–O and 5 Zn–O"}, "saddle": {"its_unstable_mode_moves_most": "Zn", "moving_O's_metals": "Zn at 1.88 Å (4 O), In at 1.99 Å (5 O), In at 2.22 Å (6 O)", "atoms_within_3.5_Å_of_the_moving_O_xyz": "O 0.00 0.00 0.00; Zn 0.80 -0.06 1.70; In 1.04 -0.40 -1.66; In -1.71 1.21 0.75; O -0.45 1.30 2.45; Zn 0.27 2.51 -1.37; O -0.83 -1.79 -2.16; O -2.93 -0.14 -0.38; O -1.25 1.54 -2.37; Ga -2.33 -1.79 -1.04; O -0.61 3.06 0.17; O 1.83 1.66 -2.02; O 1.26 -1.72 2.56; O 2.30 1.16 2.25", "imaginary_wavenumber_cm⁻¹": 47}, "end": {"metals_about_the_emptied_site": "In2GaZn"}, "end_over_the_start_eV": {"r²SCAN": -0.16, "HSE06": -0.26, "DD-PBE0": -0.26, "HISS": -0.39, "HSE06, relaxed": -0.28}, "barrier_eV": {"r²SCAN": 0.86, "HSE06": 0.9, "DD-PBE0": 0.9, "HISS": 0.96, "HSE06, relaxed": 0.9}, "barrier's_range_across_methods": {"eV": 0.1, "percent_of_their_mean": 11}, "zero-point_change_eV": 0.0, "other_saddles_that_slow_it": [{"over_r²SCAN's_highest_eV": {"r²SCAN": -0.05, "HSE06": -0.06, "DD-PBE0": -0.06, "HISS": -0.1}, "imaginary_wavenumber_cm⁻¹": 78, "zero-point_change_eV": 0.01, "prefactor_THz": {"100 °C": 6.5, "250 °C": 7.2, "400 °C": 7.6}}], "rates": {"100 °C": {"prefactor_THz": 7.0, "log10_of_the_rate_per_second": {"r²SCAN": 1.2, "HSE06": 0.6, "DD-PBE0": 0.6, "HISS": -0.1, "HSE06, relaxed": 0.6}, "range_in_decades": 1.3}, "250 °C": {"prefactor_THz": 7.2, "log10_of_the_rate_per_second": {"r²SCAN": 4.5, "HSE06": 4.1, "DD-PBE0": 4.1, "HISS": 3.6, "HSE06, relaxed": 4.0}, "range_in_decades": 0.9}, "400 °C": {"prefactor_THz": 7.3, "log10_of_the_rate_per_second": {"r²SCAN": 6.3, "HSE06": 6.0, "DD-PBE0": 6.0, "HISS": 5.6, "HSE06, relaxed": 6.0}, "range_in_decades": 0.7}}, "notes": ["Its rates count the other saddle given too, while the barrier and the prefactor beside them are those of r²SCAN's highest alone. A height over it is from single points at both saddles, as the search left them, with spin tested only at a narrow gap. Relaxed HSE06 takes HSE06's."]}, {"hop": "the vacancy moves", "saddles_on_the_way": 3, "film's_change": {"furthest_move": "In by 1.80 Å", "move_over_0.5_Å": "3 In, 5 O and 5 Zn", "bonds_broken": "5 In–O and 6 Zn–O", "bonds_made": "6 In–O and 4 Zn–O"}, "saddle": {"its_unstable_mode_moves_most": "O", "moving_O's_metals": "Zn at 1.91 Å (4 O), In at 2.07 Å (4 O), In at 2.52 Å (6 O)", "atoms_within_3.5_Å_of_the_moving_O_xyz": "O 0.00 0.00 0.00; Zn -1.06 1.59 -0.03; In -0.54 -2.00 0.00; In 0.89 1.16 2.05; In 2.47 0.81 -1.17; O 0.35 2.80 0.73; O 2.63 0.96 0.86; O 0.92 -2.50 1.29; O -1.93 1.82 -1.72; O 1.31 0.29 -2.91; In -0.84 0.96 -3.19; O 2.27 -2.10 -1.58", "imaginary_wavenumber_cm⁻¹": 60}, "end": {"metals_about_the_emptied_site": "In2Zn2"}, "end_over_the_start_eV": {"r²SCAN": 0.16, "HSE06": 0.14, "DD-PBE0": 0.14, "HISS": 0.04, "HSE06, relaxed": 0.15}, "barrier_eV": {"r²SCAN": 0.99, "HSE06": 1.07, "DD-PBE0": 1.07, "HISS": 1.11, "HSE06, relaxed": 1.07}, "barrier's_range_across_methods": {"eV": 0.12, "percent_of_their_mean": 12}, "zero-point_change_eV": 0.0, "other_saddles_that_slow_it": [{"over_r²SCAN's_highest_eV": {"r²SCAN": -0.14, "HSE06": -0.17, "DD-PBE0": -0.17, "HISS": -0.16}, "imaginary_wavenumber_cm⁻¹": 47, "zero-point_change_eV": 0.0, "prefactor_THz": {"100 °C": 7.0, "250 °C": 7.2, "400 °C": 7.3}}], "rates": {"100 °C": {"prefactor_THz": 43.0, "log10_of_the_rate_per_second": {"r²SCAN": 0.2, "HSE06": -0.8, "DD-PBE0": -0.8, "HISS": -1.4, "HSE06, relaxed": -0.8}, "range_in_decades": 1.6}, "250 °C": {"prefactor_THz": 48.0, "log10_of_the_rate_per_second": {"r²SCAN": 4.0, "HSE06": 3.3, "DD-PBE0": 3.3, "HISS": 2.9, "HSE06, relaxed": 3.3}, "range_in_decades": 1.1}, "400 °C": {"prefactor_THz": 50.0, "log10_of_the_rate_per_second": {"r²SCAN": 6.1, "HSE06": 5.6, "DD-PBE0": 5.5, "HISS": 5.2, "HSE06, relaxed": 5.6}, "range_in_decades": 0.9}}, "notes": ["Its rates count the other saddle given too, while the barrier and the prefactor beside them are those of r²SCAN's highest alone. A height over it is from single points at both saddles, as the search left them, with spin tested only at a narrow gap. Relaxed HSE06 takes HSE06's."]}]}, {"charge": "0", "start": {"vacant_O_site_in_the_perfect_film": {"its_metals_(and_how_many_O_each_has)": "Ga at 1.84 Å (4 O), In at 2.06 Å (4 O), In at 2.16 Å (6 O)", "Bader_charge_e": -1.31, "electron's_potential_energy_over_the_mean_at_O_eV": -0.32}, "trapped_electrons": {"of_the_highest_filled_level": "Ga with 3 O has 18% (and gains 0.57 e), In with 3 O has 16% (and gains 0.57 e)", "closest_of_those_metals": "Ga–In at 2.59 Å, against 3.22 in the perfect film"}}, "search": "13 relaxations at neighbouring places, 20 NEBs and 22 saddles", "ionising": "It can give electrons to the conduction band. In r²SCAN the lowest such way found has its top 1.32 eV over the start. That is only an upper bound, and has no rate, since the band lies well over its true edge at this k-point. That way is lower than any hop that was found at this charge, so in r²SCAN it would probably ionise first.", "hops": [{"hop": "the vacancy moves", "saddles_on_the_way": 1, "film's_change": {"furthest_move": "O by 3.08 Å", "move_over_0.5_Å": "3 O, 1 In and 1 Zn", "bonds_broken": "4 In–O and 3 Zn–O", "bonds_made": "2 In–O, 1 Ga–O and 1 Zn–O"}, "saddle": {"its_unstable_mode_moves_most": "O", "moving_O's_metals": "Zn at 1.94 Å (4 O), In at 2.11 Å (5 O), Ga at 2.23 Å (4 O), In at 2.49 Å (4 O)", "atoms_within_3.5_Å_of_the_moving_O_xyz": "O 0.00 0.00 0.00; Zn -0.12 1.22 1.51; In -0.42 1.26 -1.64; Ga 1.60 -1.37 -0.74; In 0.19 -1.93 1.56; O 2.45 0.23 -1.19; O 0.18 -0.24 2.83; O -2.06 -0.33 -2.16; O 0.42 0.50 -3.38; O 1.20 -2.45 -2.19", "imaginary_wavenumber_cm⁻¹": 193}, "end": {"trapped_electrons": {"of_the_highest_filled_level": "In with 4 O has 16% (and gains 0.73 e), Zn with 3 O has 14% (and gains 0.40 e)", "closest_of_those_metals": "In–Zn at 2.61 Å, against 3.24 in the perfect film"}, "metals_about_the_emptied_site": "In2Zn2"}, "end_over_the_start_eV": {"r²SCAN": 0.28, "HSE06": 0.21, "DD-PBE0": 0.2, "HISS": 0.12, "HSE06, relaxed": 0.21}, "barrier_eV": {"r²SCAN": 1.97, "HSE06": 2.19, "DD-PBE0": 2.26, "HISS": 2.68, "HSE06, relaxed": 2.19}, "barrier's_range_across_methods": {"eV": 0.71, "percent_of_their_mean": 31}, "zero-point_change_eV": -0.07, "rates": {"100 °C": {"prefactor_THz": 840.0, "log10_of_the_rate_per_second": {"HSE06": -14.6, "DD-PBE0": -15.7, "HISS": -21.2, "HSE06, relaxed": -14.6}, "range_in_decades": 6.6}, "250 °C": {"prefactor_THz": 680.0, "log10_of_the_rate_per_second": {"HSE06": -6.2, "DD-PBE0": -7.0, "HISS": -11.0, "HSE06, relaxed": -6.2}, "range_in_decades": 4.7}, "400 °C": {"prefactor_THz": 620.0, "log10_of_the_rate_per_second": {"HSE06": -1.6, "DD-PBE0": -2.2, "HISS": -5.2, "HSE06, relaxed": -1.6}, "range_in_decades": 3.7}}, "notes": ["At the saddle, in r²SCAN, the highest filled level lies over the conduction edge or within 0.3 eV of it, so in a larger cell the band may take its electrons."]}]}], "note_on_the_runs": "A run of rough relaxations has up to four, with the time of all and the steps of the longest.", "run_times": ["rough r²SCAN relaxations of a search, in our DFT code, 7 runs (161 atoms): 92 to 568 s each on 8 vCPUs (AMD EPYC, Intel Xeon).", "rough r²SCAN bands, with their saddles and descents, in our DFT code, 55 runs (161 atoms): 70 to 1,183 s each on 8 vCPUs (AMD EPYC, Intel Xeon).", "r²SCAN saddle search and single point, in our DFT code, 5 runs (161 atoms): 183 to 308 s each on 8 vCPUs (AMD EPYC).", "single points in HSE06, DD-PBE0, HISS, with the search for lower states, in our DFT code, 8 runs (161 atoms): 35 to 93 s each on one H200.", "HSE06 saddle search and single point, in our DFT code, 4 runs (161 atoms): 25 to 29 s each on one H200.", "r²SCAN relaxation and single point, in our DFT code, 4 runs (161 atoms): 145 to 346 s each on 8 vCPUs (AMD EPYC, Intel Xeon).", "HSE06 relaxation and single point, in our DFT code, 4 runs (161 atoms): 20 to 21 s each on one H200.", "the whole cell's rough r²SCAN force constants, by finite differences, in our DFT code, 6 runs (161 atoms): 156 to 175 s each on one H200.", "the whole cell's rough r²SCAN force constants, by finite differences, in our DFT code (161 atoms): 237 s on one H100.", "single points in r²SCAN, HSE06, DD-PBE0, HISS, with the search for lower states, in our DFT code, 3 runs (161 atoms): 39 to 54 s each on one H100."]}